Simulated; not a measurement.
{"material": "Fm-3m Cs₂PbCl₆(110) on R3m InSe(0001)", "family": "junctions of semiconductors and insulators", "design": {"substrate": "InSe R3m", "film": "Cs2PbCl6", "fit": 1}, "method": "One abrupt interface between two stoichiometric slabs in vacuum, at 0 K, with the film strained to the substrate. Indices are on the axes of each space group's standard setting. Each crystal was relaxed beforehand in r²SCAN+rVV10 in VASP. The learned potential PET-MAD ranked its faces and endings, and with D3 chose the arrangement, and but for magnetic metals and some other magnets set the film's thinning and inner displacements and each slab's far face, which DFT holds as they are. r²SCAN+rVV10 in our DFT code (PAW, 480 eV, dipole correction) relaxed up to 6 Å on each side of the interface, and the same atoms of each slab alone, for up to three pairs of endings. The values are those of the pair with the highest work of separation less the cost of its two cuts, which is the potential's less what the bare slabs gain in DFT. Band edges are those of the unstrained bulk crystals in HSE06, plus any spin–orbit shift from r²SCAN in VASP, lined up by the atoms' potentials in each slab's middle, and followed to the interface along any field there.", "check_against_measurements": {"summary": "The valence offsets were compared with published measurements on 103 pairs, whatever face was measured, and the conduction offsets on 40, many of them derived from measured gaps. They were 0.91 and 0.93 eV off (root mean square). Half of the valence offsets were within 0.38 eV, but 19 missed by over 1 eV, and the worst by 3.9 eV. Sorted afterwards, those with a face that is said to be made neutral by a partly filled plane, or with a warning of a field, did no better than predicting no change, and those with a gap of over 6 eV were about 1.2 eV off. The work and the dipole are unchecked. About a fifth of the library was added after this comparison: most of its magnets, ordered alloys and semimetals, every crystal of over 24 atoms, and those with Pr, Nd or a noble gas.", "properties": {"valence offset": {"bar": "missed, with a mean error in a change of 0.92 eV, against a bar of 0.35 and 1.76 for predicting no change", "least_change_taken_as_resolved": "0.95 eV"}, "conduction offset": {"bar": "missed, with a mean error in a change of 0.70 eV, against a bar of 0.35 and 1.42 for predicting no change", "least_change_taken_as_resolved": "0.95 eV"}}}, "known_limit": "An outer plane is only partly filled on Cs₂PbCl₆(110) (which keeps Cl₂ of a plane of Cl₄). Such a face's bare levels may be far from a real surface's, and so may the line-up where the crystals hardly bond. The comparison with measurements didn't count these among its partly filled polar planes. Our DFT code often warns that a k-mesh, which is shifted off Γ, lacks the crystal's symmetry. For 107 bulk crystals with that warning, the HSE06 gaps were within 0.1 eV of VASP's. Its effect on the slabs is untested.", "warnings": ["Nothing tests whether the two crystals would react, or whether this interface could be grown. Other faces, endings or oxygen contents can give very different values."], "caution": "Some of these results are doubtful; see the notes after them.", "substrate": {"formula": "InSe", "space_group": "R3m", "lattice_lengths_A": [4.022, 4.022, 25.297], "face": "(0001)", "cells_in_the_ending": 1, "outer_planes_before_relaxing": "Se, In at 1.3 Å", "hse06_gap_eV": 1.12, "r2scan_rvv10_gap_without_spin_orbit_coupling_eV": 0.8, "spin_orbit_coupling_included": true, "bare_ionisation_energy_eV": 5.68, "bare_electron_affinity_eV": 4.55}, "film": {"formula": "Cs2PbCl6", "space_group": "Fm-3m", "lattice_lengths_A": [10.377, 10.377, 10.377], "face": "(110)", "cells_in_the_ending": 1, "outer_planes_before_relaxing": "Cl₂, Cs₂PbCl₂ at 1.8 Å", "note": "The lattice lengths are the unstrained crystal's, and the bare levels the strained film's.", "hse06_gap_eV": 2.42, "r2scan_rvv10_gap_without_spin_orbit_coupling_eV": 1.59, "spin_orbit_coupling_included": true, "bare_ionisation_energy_eV": 8.26, "bare_electron_affinity_eV": 5.84}, "fit": "2 cells of Cs₂PbCl₆(110) on 11 of InSe(0001), with [001] along [41-50], in 154.1 Å² and 222 atoms; the film is strained by +3.9% and −2.6% in the plane and −0.2% along its normal", "values": {"valence_offset_eV": -2.37, "conduction_offset_eV": -1.07, "work_of_separation_J_per_m2": 0.14, "shortest_distance_across_A": 3.32, "interface_dipole_eV": 0.22, "alignment": "staggered (type II), with the lower conduction edge in Cs₂PbCl₆ and the higher valence edge in InSe"}, "standard_errors": {"valence_offset_eV": 0.2, "conduction_offset_eV": 0.2, "interface_dipole_eV": 0.2}, "definitions": {"valence_offset_eV": "The film's valence edge less the substrate's.", "conduction_offset_eV": "The film's conduction edge less the substrate's.", "work_of_separation_J_per_m2": "The energy to part the interface into two relaxed slabs, with the film still strained.", "shortest_distance_across_A": "The shortest distance between an atom of the substrate and one of the film.", "interface_dipole_eV": "How far joining raises the film's levels against the substrate's, from where a common vacuum level puts them.", "standard_errors": "Rough allowances for tied endings, a field in a slab, charge in r²SCAN's bands or a semimetal's gap on the k-mesh. They aren't statistical, and leave out the method's own error."}, "search": ["the learned potential PET-MAD, with D3's dispersion, relaxed 32 placings, and has a work of separation of 0.16 J/m² for this one", "InSe ends, before relaxing and in one cell of its face, in Se, In at 1.3 Å", "Cs₂PbCl₆ ends, before relaxing and in one cell of its face, in Cl₂, Cs₂PbCl₂ at 1.8 Å"], "other_endings": [], "bonding": "shortest distance across 3.32 Å (Cl–Se, the film's atom first); contacts within 1.17 times their covalent radii and 0.7 Å of both atoms' shortest: none", "structure": {"cell_A": [[-2.011, 10.449, 0.0], [-14.077, -3.483, 0.0], [0.0, 0.0, 57.6]], "symbols": "Se In In Se Se In In Se Se In In Se Se In In Se Se In In Se Se In In Se Se In In Se Se In In Se Se In In Se Se In In Se Se In In Se Se In In Se Se In In Se Se In In Se Se In In Se Se In In Se Se In In Se Se In In Se Se In In Se Se In In Se Se In In Se Se In In Se Se In In Se Se In In Se Se In In Se Se In In Se Se In In Se Se In In Se Se In In Se Se In In Se Se In In Se Se In In Se Se In In Se Cl Cl Cs Cs Pb Cl Cl Cl Cl Cl Cl Cs Cs Pb Cl Cl Cl Cl Cl Cl Cs Cs Pb Cl Cl Cl Cl Cl Cl Cs Cs Pb Cl Cl Cl Cl Cl Cl Cs Cs Pb Cl Cl Cl Cl Cl Cl Cs Cs Pb Cl Cl Cl Cl Cl Cl Cs Cs Pb Cl Cl Cl Cl Cl Cl Cs Cs Pb Cl Cl Cl Cl Cl Cl Cs Cs Pb Cl Cl Cl Cl Cl Cl Cs Cs Pb Cl Cl Cl Cl", "substrate_atoms": 132, "positions_from_the_learned_potential_A": [[-10.05, 3.49, 7.29], [-12.06, 2.33, 8.56], [-12.07, 2.32, 11.35], [-8.04, 0.0, 12.62], [-12.07, 2.32, 15.73], [-10.06, 1.16, 17.0], [-10.06, 1.16, 19.79], [-12.07, 2.32, 21.06], [-10.06, 1.16, 24.16], [-12.07, 0.0, 25.44], [-14.07, 3.49, 28.25], [-10.06, 1.17, 29.52], [-12.06, 6.97, 7.29], [-14.07, 5.81, 8.56], [-14.08, 5.81, 11.35], [-10.06, 3.48, 12.62], [-14.08, 5.81, 15.73], [-12.07, 4.64, 17.0], [-12.07, 4.64, 19.79], [-14.08, 5.81, 21.06], [-12.07, 4.64, 24.16], [-14.08, 3.48, 25.45], [-16.08, 6.96, 28.23], [-12.06, 4.67, 29.47], [-6.03, 3.49, 7.29], [-8.04, 2.33, 8.56], [-8.04, 2.32, 11.35], [-4.02, 0.0, 12.62], [-8.04, 2.32, 15.73], [-6.03, 1.16, 17.0], [-6.03, 1.16, 19.79], [-8.04, 2.32, 21.06], [-6.03, 1.16, 24.16], [-8.05, 0.0, 25.44], [-10.08, 3.48, 28.22], [-6.04, 1.17, 29.5], [-8.04, 6.97, 7.29], [-10.05, 5.81, 8.56], [-10.06, 5.81, 11.35], [-6.03, 3.48, 12.62], [-10.06, 5.81, 15.73], [-8.04, 4.64, 17.0], [-8.04, 4.64, 19.79], [-10.06, 5.81, 21.06], [-8.04, 4.64, 24.16], [-10.06, 3.48, 25.44], [-12.06, 6.97, 28.21], [-8.04, 4.64, 29.4], [-8.04, 0.01, 7.29], [-10.05, -1.15, 8.56], [-10.06, -1.16, 11.35], [-8.04, 6.97, 12.62], [-10.06, -1.16, 15.73], [-10.06, 8.13, 17.0], [-10.06, 8.13, 19.79], [-10.06, -1.16, 21.06], [-10.06, 8.13, 24.16], [-12.07, 6.97, 25.43], [-12.06, 0.01, 28.24], [-10.05, 8.12, 29.5], [-2.01, 3.49, 7.29], [-4.02, 2.33, 8.56], [-4.02, 2.32, 11.35], [-0.0, 0.0, 12.62], [-4.02, 2.32, 15.73], [-2.01, 1.16, 17.0], [-2.01, 1.16, 19.79], [-4.02, 2.32, 21.06], [-2.01, 1.16, 24.16], [-4.02, -0.0, 25.44], [-6.02, 3.47, 28.19], [-2.0, 1.16, 29.51], [-4.02, 6.97, 7.29], [-6.03, 5.81, 8.56], [-6.03, 5.81, 11.35], [-2.01, 3.48, 12.62], [-6.03, 5.81, 15.73], [-4.02, 4.64, 17.0], [-4.02, 4.64, 19.79], [-6.03, 5.81, 21.06], [-4.02, 4.64, 24.16], [-6.03, 3.48, 25.42], [-8.02, 6.99, 28.22], [-4.02, 4.6, 29.46], [-4.02, 0.01, 7.29], [-6.03, -1.15, 8.56], [-6.03, -1.16, 11.35], [-4.02, 6.97, 12.62], [-6.03, -1.16, 15.73], [-6.03, 8.13, 17.0], [-6.03, 8.13, 19.79], [-6.03, -1.16, 21.06], [-6.03, 8.13, 24.16], [-8.04, 6.97, 25.43], [-8.06, 0.01, 28.24], [-6.03, 8.11, 29.54], [-12.06, 0.01, 7.29], [-14.07, -1.15, 8.56], [-14.08, -1.16, 11.35], [-12.07, 6.97, 12.62], [-14.08, -1.16, 15.73], [-12.07, -2.32, 17.0], [-12.07, -2.32, 19.79], [-14.08, -1.16, 21.06], [-12.07, -2.32, 24.16], [-16.09, 6.97, 25.43], [-2.01, 3.47, 28.21], [-12.06, -2.32, 29.5], [-14.07, 3.49, 7.29], [-2.01, 5.81, 8.56], [-2.01, 5.81, 11.35], [-12.07, 0.0, 12.62], [-2.01, 5.81, 15.73], [-14.08, 1.16, 17.0], [-14.08, 1.16, 19.79], [-2.01, 5.81, 21.06], [-14.08, 1.16, 24.16], [-2.01, 3.48, 25.43], [-4.02, 6.95, 28.26], [-14.09, 1.15, 29.48], [-14.07, -3.48, 7.29], [-4.02, 9.29, 8.56], [-4.02, 9.29, 11.35], [-14.08, 3.48, 12.62], [-4.02, 9.29, 15.73], [-2.01, 8.13, 17.0], [-2.01, 8.13, 19.79], [-4.02, 9.29, 21.06], [-2.01, 8.13, 24.16], [-4.02, 6.97, 25.45], [-4.01, -0.02, 28.25], [-2.01, 8.14, 29.51], [-2.69, 5.89, 50.31], [-13.31, 3.29, 50.31], [-15.6, 5.31, 48.48], [-14.46, 0.39, 48.48], [-11.52, 3.72, 48.61], [-10.94, 1.23, 48.54], [-12.1, 6.21, 48.54], [-13.23, 3.31, 46.75], [-2.76, 5.88, 46.76], [-12.3, -1.98, 46.74], [-1.68, 0.72, 46.73], [-11.03, 1.11, 44.91], [-11.99, 6.34, 44.91], [-14.02, -2.37, 44.91], [-15.52, 5.57, 44.91], [-14.54, 0.14, 44.91], [-1.68, 0.71, 43.1], [-12.29, -1.96, 43.1], [-2.74, 5.87, 43.05], [-13.24, 3.32, 43.05], [-15.55, 5.46, 41.24], [-14.5, 0.24, 41.25], [-11.51, 3.73, 41.24], [-10.99, 1.22, 41.24], [-12.03, 6.23, 41.25], [-13.24, 3.32, 39.44], [-2.74, 5.87, 39.44], [-12.29, -1.97, 39.39], [-1.68, 0.71, 39.39], [-11.03, 1.1, 37.63], [-11.98, 6.33, 37.62], [-14.02, -2.37, 37.59], [-15.51, 5.58, 37.58], [-14.55, 0.13, 37.57], [-1.68, 0.72, 35.75], [-12.3, -2.0, 35.74], [-2.75, 5.88, 35.77], [-13.24, 3.3, 35.79], [-15.59, 5.35, 34.07], [-14.48, 0.32, 34.04], [-11.53, 3.67, 33.95], [-10.95, 1.19, 33.96], [-12.09, 6.17, 33.89], [-13.37, 3.2, 32.27], [-2.63, 5.96, 32.25], [-9.73, 4.15, 50.31], [-6.27, 5.03, 50.31], [-8.56, 7.05, 48.48], [-7.43, 2.14, 48.48], [-4.48, 5.46, 48.61], [-3.9, 2.98, 48.54], [-5.06, 7.95, 48.54], [-6.19, 5.05, 46.75], [-9.79, 4.14, 46.76], [-5.26, -0.24, 46.74], [-8.72, -1.02, 46.73], [-3.99, 2.85, 44.91], [-4.95, 8.08, 44.91], [-6.99, -0.63, 44.91], [-8.48, 7.32, 44.91], [-7.5, 1.88, 44.91], [-8.71, -1.03, 43.1], [-5.25, -0.22, 43.1], [-9.78, 4.12, 43.05], [-6.2, 5.07, 43.05], [-8.51, 7.21, 41.24], [-7.47, 1.99, 41.25], [-4.47, 5.47, 41.24], [-3.95, 2.96, 41.24], [-4.99, 7.97, 41.25], [-6.2, 5.06, 39.44], [-9.78, 4.13, 39.44], [-5.25, -0.23, 39.39], [-8.72, -1.03, 39.39], [-4.01, 2.85, 37.63], [-4.94, 8.07, 37.63], [-6.99, -0.63, 37.59], [-8.47, 7.32, 37.57], [-7.52, 1.86, 37.56], [-8.72, -1.03, 35.75], [-5.26, -0.25, 35.74], [-9.77, 4.13, 35.74], [-6.21, 5.06, 35.74], [-8.59, 7.09, 34.04], [-7.4, 2.1, 34.02], [-4.47, 5.5, 33.93], [-3.92, 3.0, 33.88], [-5.04, 7.99, 33.94], [-6.27, 5.11, 32.19], [-9.74, 4.06, 32.19]], "relaxed_positions_A": [[-10.05, 3.49, 7.29], [-12.06, 2.33, 8.56], [-12.07, 2.32, 11.35], [-8.04, 0.0, 12.62], [-12.07, 2.32, 15.73], [-10.06, 1.16, 17.0], [-10.06, 1.16, 19.79], [-12.07, 2.32, 21.06], [-10.06, 1.16, 24.16], [-12.07, 0.0, 25.43], [-14.07, 3.49, 28.23], [-10.06, 1.17, 29.51], [-12.06, 6.97, 7.29], [-14.07, 5.81, 8.56], [-14.08, 5.81, 11.35], [-10.06, 3.48, 12.62], [-14.08, 5.81, 15.73], [-12.07, 4.64, 17.0], [-12.07, 4.64, 19.79], [-14.08, 5.81, 21.06], [-12.07, 4.64, 24.16], [-14.08, 3.48, 25.44], [-16.08, 6.97, 28.21], [-12.06, 4.67, 29.45], [-6.03, 3.49, 7.29], [-8.04, 2.33, 8.56], [-8.04, 2.32, 11.35], [-4.02, 0.0, 12.62], [-8.04, 2.32, 15.73], [-6.03, 1.16, 17.0], [-6.03, 1.16, 19.79], [-8.04, 2.32, 21.06], [-6.03, 1.16, 24.16], [-8.04, 0.0, 25.43], [-10.07, 3.48, 28.21], [-6.04, 1.16, 29.49], [-8.04, 6.97, 7.29], [-10.05, 5.81, 8.56], [-10.06, 5.81, 11.35], [-6.03, 3.48, 12.62], [-10.06, 5.81, 15.73], [-8.04, 4.64, 17.0], [-8.04, 4.64, 19.79], [-10.06, 5.81, 21.06], [-8.04, 4.64, 24.16], [-10.06, 3.48, 25.43], [-12.06, 6.98, 28.2], [-8.04, 4.64, 29.41], [-8.04, 0.01, 7.29], [-10.05, -1.15, 8.56], [-10.06, -1.16, 11.35], [-8.04, 6.97, 12.62], [-10.06, -1.16, 15.73], [-10.06, 8.13, 17.0], [-10.06, 8.13, 19.79], [-10.06, -1.16, 21.06], [-10.06, 8.13, 24.16], [-12.07, 6.97, 25.42], [-12.06, 0.0, 28.23], [-10.05, 8.13, 29.49], [-2.01, 3.49, 7.29], [-4.02, 2.33, 8.56], [-4.02, 2.32, 11.35], [0.0, 0.0, 12.62], [-4.02, 2.32, 15.73], [-2.01, 1.16, 17.0], [-2.01, 1.16, 19.79], [-4.02, 2.32, 21.06], [-2.01, 1.16, 24.16], [-4.02, 0.0, 25.44], [-6.02, 3.47, 28.18], [-2.0, 1.16, 29.49], [-4.02, 6.97, 7.29], [-6.03, 5.81, 8.56], [-6.03, 5.81, 11.35], [-2.01, 3.48, 12.62], [-6.03, 5.81, 15.73], [-4.02, 4.64, 17.0], [-4.02, 4.64, 19.79], [-6.03, 5.81, 21.06], [-4.02, 4.64, 24.16], [-6.03, 3.48, 25.42], [-8.03, 6.99, 28.21], [-4.02, 4.6, 29.44], [-4.02, 0.01, 7.29], [-6.03, -1.15, 8.56], [-6.03, -1.16, 11.35], [-4.02, 6.97, 12.62], [-6.03, -1.16, 15.73], [-6.03, 8.13, 17.0], [-6.03, 8.13, 19.79], [-6.03, -1.16, 21.06], [-6.03, 8.13, 24.16], [-8.04, 6.97, 25.42], [-8.06, 0.01, 28.23], [-6.03, 8.12, 29.52], [-12.06, 0.01, 7.29], [-14.07, -1.15, 8.56], [-14.08, -1.16, 11.35], [-12.07, 6.97, 12.62], [-14.08, -1.16, 15.73], [-12.07, -2.32, 17.0], [-12.07, -2.32, 19.79], [-14.08, -1.16, 21.06], [-12.07, -2.32, 24.16], [-16.09, 6.97, 25.43], [-2.0, 3.47, 28.2], [-12.06, -2.32, 29.49], [-14.07, 3.49, 7.29], [-2.01, 5.81, 8.56], [-2.01, 5.81, 11.35], [-12.07, 0.0, 12.62], [-2.01, 5.81, 15.73], [-14.08, 1.16, 17.0], [-14.08, 1.16, 19.79], [-2.01, 5.81, 21.06], [-14.08, 1.16, 24.16], [-2.01, 3.48, 25.42], [-4.02, 6.95, 28.24], [-14.09, 1.15, 29.48], [-14.07, -3.48, 7.29], [-4.02, 9.29, 8.56], [-4.02, 9.29, 11.35], [-14.08, 3.48, 12.62], [-4.02, 9.29, 15.73], [-2.01, 8.13, 17.0], [-2.01, 8.13, 19.79], [-4.02, 9.29, 21.06], [-2.01, 8.13, 24.16], [-4.02, 6.97, 25.44], [-4.02, -0.02, 28.24], [-2.01, 8.14, 29.5], [-2.69, 5.89, 50.29], [-13.31, 3.28, 50.29], [-15.6, 5.3, 48.46], [-14.47, 0.39, 48.46], [-11.52, 3.72, 48.59], [-10.94, 1.23, 48.52], [-12.1, 6.2, 48.52], [-13.23, 3.31, 46.73], [-2.76, 5.88, 46.74], [-12.3, -1.99, 46.72], [-1.68, 0.71, 46.71], [-11.03, 1.11, 44.89], [-11.99, 6.34, 44.89], [-14.03, -2.37, 44.89], [-15.52, 5.57, 44.89], [-14.54, 0.13, 44.89], [-1.68, 0.71, 43.08], [-12.29, -1.97, 43.08], [-2.74, 5.86, 43.03], [-13.24, 3.32, 43.03], [-15.56, 5.46, 41.22], [-14.51, 0.24, 41.22], [-11.51, 3.72, 41.22], [-10.99, 1.22, 41.22], [-12.03, 6.23, 41.23], [-13.24, 3.32, 39.42], [-2.74, 5.87, 39.42], [-12.3, -1.97, 39.37], [-1.68, 0.71, 39.37], [-11.04, 1.1, 37.6], [-11.97, 6.33, 37.58], [-14.03, -2.38, 37.56], [-15.51, 5.58, 37.58], [-14.56, 0.12, 37.57], [-1.69, 0.72, 35.75], [-12.29, -1.99, 35.74], [-2.76, 5.87, 35.79], [-13.23, 3.3, 35.81], [-15.59, 5.33, 34.04], [-14.48, 0.34, 34.02], [-11.52, 3.68, 33.94], [-10.94, 1.19, 33.99], [-12.1, 6.18, 33.93], [-13.37, 3.2, 32.29], [-2.63, 5.96, 32.27], [-9.73, 4.14, 50.29], [-6.27, 5.03, 50.29], [-8.57, 7.04, 48.46], [-7.43, 2.13, 48.46], [-4.48, 5.46, 48.59], [-3.9, 2.97, 48.52], [-5.06, 7.94, 48.52], [-6.19, 5.05, 46.73], [-9.8, 4.13, 46.74], [-5.27, -0.25, 46.72], [-8.72, -1.03, 46.71], [-3.99, 2.85, 44.89], [-4.96, 8.08, 44.89], [-6.99, -0.63, 44.89], [-8.48, 7.31, 44.89], [-7.51, 1.87, 44.89], [-8.72, -1.03, 43.08], [-5.26, -0.23, 43.08], [-9.78, 4.12, 43.03], [-6.2, 5.06, 43.03], [-8.52, 7.2, 41.22], [-7.47, 1.98, 41.22], [-4.47, 5.46, 41.22], [-3.95, 2.96, 41.22], [-4.99, 7.97, 41.23], [-6.2, 5.06, 39.42], [-9.78, 4.13, 39.42], [-5.26, -0.23, 39.37], [-8.72, -1.03, 39.37], [-4.02, 2.85, 37.59], [-4.94, 8.07, 37.59], [-6.99, -0.63, 37.56], [-8.46, 7.32, 37.57], [-7.52, 1.86, 37.57], [-8.73, -1.04, 35.74], [-5.25, -0.24, 35.74], [-9.77, 4.13, 35.76], [-6.22, 5.05, 35.76], [-8.59, 7.07, 34.01], [-7.41, 2.11, 34.0], [-4.47, 5.49, 33.92], [-3.91, 2.99, 33.92], [-5.05, 7.98, 33.98], [-6.27, 5.1, 32.19], [-9.74, 4.09, 32.2]], "largest_force_eV_per_A": 0.023}, "notes_on_the_results": {"warnings": ["In r²SCAN's narrower gaps the two crystals' bands overlap, so charge that passes between them may make the offsets too small."]}, "run_times": ["structure search with the learned potential PET-MAD and D3 (222 atoms): 223 s on 16 vCPUs (AMD EPYC).", "r²SCAN+rVV10 potentials and edges of a bulk crystal in our DFT code, 2 runs (4 to 9 atoms): 6 to 8 s each on 16 vCPUs (AMD EPYC, Intel Xeon).", "HSE06 band edges of a bulk crystal in our DFT code, 2 runs (4 to 9 atoms): 13 to 17 s each on 16 vCPUs (AMD EPYC, Intel Xeon).", "r²SCAN+rVV10 relaxation of a slab in our DFT code, 3 runs (90 to 222 atoms): 108 to 652 s each on 16 vCPUs (AMD EPYC).", "r²SCAN+rVV10 single point of a slab in our DFT code, 3 runs (90 to 222 atoms): 54 to 357 s each on 16 vCPUs (AMD EPYC)."]}